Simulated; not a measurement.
{"series": "Wet etching by water, helped by H₃PO₄, with 3 further water molecules: Si–NH₂, with NH₂ or F on the centre", "what_changes": "the number of F groups on the centre", "about": "These values are gathered from the members' own records, and the series may have further members that aren't given here. A pair of members is compared in the methods that have both. The methods disagree on it if two put it in opposite orders, each by more than any stated margin, and it's otherwise too close to tell if one is within that margin. Signs are counted likewise. A percentage is null where the mean size is within the margin. Agreement between methods doesn't show that they're right.", "quantities": [{"quantity": "the free-energy barrier at 25 °C, in kJ/mol, as the largest rise from the separate reactants, their complex or an intermediate", "methods_and_checks": ["Each cluster is a free molecule, whose name gives the bond that breaks after a dash, or as atoms 1 and 2 of its SMILES, and one step's rate isn't a film's etch rate. The functionals' values are def2-TZVPD single points by PySCF 2.15.1, in SMD water unless another continuum is named, on B3LYP-D4's structures, which a learned potential proposed, and with B3LYP-D4's vibrations. Any CCSD(T) is Psi4 1.11's DLPNO, with MP2's correction to the basis limit and ωB97M-V's solvation. The separate reactants are the cluster alone, and the etchant with its waters, each at 1 mol/L but for water, which is pure. Every method's barrier is along the path whose top is the lowest found by ωB97M-V, though it may start from a minimum beside that path, and every method's highest free energy is on that same path, which needn't be the lowest by the other methods. These calculations missed their check against measurements. ωB97M-V's barriers are 13 kJ/mol (17%) off on average for molecules in water, and order 49 of 53 clearly different pairs rightly, but its differences are about as far off as the measured ones are large. Against films' etch rates it's 27 kJ/mol (30%) off for Si, Ge and their compounds, and 44 (54%) too low for metals' oxides. It orders only 24 of 35 clear pairs of films rightly, and wrongly makes nitride faster than silica in dilute HF, and Ge slower than Si in H₂O₂.", "Water's own path also runs in such a bath, so a barrier above water's doesn't mean that this etchant slows the step."], "members": [{"member": "Si(NH₂)₂F–NH₂", "note": "Associative. Its record lists a doubt.", "ωB97M-V": 48.7, "ωB97M-V in C-PCM": 56.5}, {"member": "Si(NH₂)F₂–NH₂", "note": "Associative.", "ωB97M-V": 62.1, "PBE0-D3(BJ)": 67.6, "r²SCAN-D4": 62.3, "LC-ωPBE-D3(BJ)": 71.5, "ωB97M-V in C-PCM": 65.7}, {"member": "SiF₃–NH₂", "note": "Associative.", "ωB97M-V": 66.3, "PBE0-D3(BJ)": 62.2, "r²SCAN-D4": 61.9, "LC-ωPBE-D3(BJ)": 75.2, "ωB97M-V in C-PCM": 64.3}]}, {"quantity": "the path's highest free energy above the separate reactants at 25 °C, in kJ/mol", "methods_and_checks": ["Each cluster is a free molecule, whose name gives the bond that breaks after a dash, or as atoms 1 and 2 of its SMILES, and one step's rate isn't a film's etch rate. The functionals' values are def2-TZVPD single points by PySCF 2.15.1, in SMD water unless another continuum is named, on B3LYP-D4's structures, which a learned potential proposed, and with B3LYP-D4's vibrations. Any CCSD(T) is Psi4 1.11's DLPNO, with MP2's correction to the basis limit and ωB97M-V's solvation. The separate reactants are the cluster alone, and the etchant with its waters, each at 1 mol/L but for water, which is pure. Every method's barrier is along the path whose top is the lowest found by ωB97M-V, though it may start from a minimum beside that path, and every method's highest free energy is on that same path, which needn't be the lowest by the other methods. These calculations missed their check against measurements. ωB97M-V's barriers are 13 kJ/mol (17%) off on average for molecules in water, and order 49 of 53 clearly different pairs rightly, but its differences are about as far off as the measured ones are large. Against films' etch rates it's 27 kJ/mol (30%) off for Si, Ge and their compounds, and 44 (54%) too low for metals' oxides. It orders only 24 of 35 clear pairs of films rightly, and wrongly makes nitride faster than silica in dilute HF, and Ge slower than Si in H₂O₂.", "Water's own path also runs in such a bath, so a barrier above water's doesn't mean that this etchant slows the step."], "members": [{"member": "Si(NH₂)₂F–NH₂", "ωB97M-V": 18.1, "PBE0-D3(BJ)": 13.0, "r²SCAN-D4": 11.1, "LC-ωPBE-D3(BJ)": 15.1, "ωB97M-V in C-PCM": 28.4}, {"member": "Si(NH₂)F₂–NH₂", "ωB97M-V": 31.5, "PBE0-D3(BJ)": 20.6, "r²SCAN-D4": 16.9, "LC-ωPBE-D3(BJ)": 28.0, "ωB97M-V in C-PCM": 29.5}, {"member": "SiF₃–NH₂", "ωB97M-V": 35.4, "PBE0-D3(BJ)": 29.7, "r²SCAN-D4": 28.1, "LC-ωPBE-D3(BJ)": 36.5, "ωB97M-V in C-PCM": 38.1}], "agreement": {"margin": 4.0, "all methods": {"on_each_member's_sign": {"agree": 3, "disagree": 0}, "on_each_pair's_order": {"agree": 1, "disagree": 0, "too_close_to_tell": 2}}, "PBE0-D3(BJ) against ωB97M-V": {"on_each_member's_sign": {"agree": 3, "disagree": 0}, "on_each_pair's_order": {"agree": 2, "disagree": 0, "too_close_to_tell": 1}, "mean_difference": -7.23, "mean_absolute_difference_as_percent_of_the_mean_size": 25.5, "mean_absolute_difference_in_changes_between_members_as_percent_of_their_mean_size": 33.5}, "r²SCAN-D4 against ωB97M-V": {"on_each_member's_sign": {"agree": 3, "disagree": 0}, "on_each_pair's_order": {"agree": 2, "disagree": 0, "too_close_to_tell": 1}, "mean_difference": -9.63, "mean_absolute_difference_as_percent_of_the_mean_size": 34.0, "mean_absolute_difference_in_changes_between_members_as_percent_of_their_mean_size": 43.9}, "LC-ωPBE-D3(BJ) against ωB97M-V": {"on_each_member's_sign": {"agree": 3, "disagree": 0}, "on_each_pair's_order": {"agree": 2, "disagree": 0, "too_close_to_tell": 1}, "mean_difference": -1.8, "mean_absolute_difference_as_percent_of_the_mean_size": 8.9, "mean_absolute_difference_in_changes_between_members_as_percent_of_their_mean_size": 26.6}, "ωB97M-V in C-PCM against ωB97M-V": {"on_each_member's_sign": {"agree": 3, "disagree": 0}, "on_each_pair's_order": {"agree": 1, "disagree": 0, "too_close_to_tell": 2}, "mean_difference": 3.67, "mean_absolute_difference_as_percent_of_the_mean_size": 17.6, "mean_absolute_difference_in_changes_between_members_as_percent_of_their_mean_size": 71.1}}}]}